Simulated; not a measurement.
{"series": "The size of Pb on a site of Zn in crystals with a gap, at the charge +2", "what_changes": "the host", "about": "These values are gathered from the members' own records, and the series may have further members that aren't given here. A pair of members is compared in the methods that have both. The methods disagree on it if two put it in opposite orders, each by more than any stated margin, and it's otherwise too close to tell if one is within that margin. Signs are counted likewise. A percentage is null where the mean size is within the margin. Agreement between methods doesn't show that they're right.", "quantities": [{"quantity": "the relaxation volume with the Fermi level tied to the conduction band's edge, in Å³", "methods_and_checks": ["Plane-wave PAW DFT, from supercells' stresses, with each method on its own lattice. Against measurements, and as a share of their mean size, HSE06 missed the volumes of 12 dopants in Si, Ge, GaAs and diamond by 20% on average, the pressure shifts of 16 levels in Si, Ge, GaAs and InP by 19%, and the traceless dipoles of 6 defects in Si and diamond by 26%, with every clear sign right. Most of those levels' shifts are largely the band's own. No other host was checked, and so no oxide or nitride."], "members": [{"member": "wurtzite ZnO", "HSE06": 20.4, "DD-r²SCAN": 19.6, "r²SCAN": 19.3}, {"member": "zinc-blende ZnS", "HSE06": 42.8, "DD-r²SCAN": 42.0, "r²SCAN": 42.3}, {"member": "zinc-blende ZnSe", "HSE06": 47.9, "DD-r²SCAN": 47.0, "r²SCAN": 46.9}], "agreement": {"margin": 0.7, "all methods": {"on_each_member's_sign": {"agree": 3, "disagree": 0}, "on_each_pair's_order": {"agree": 3, "disagree": 0}}, "DD-r²SCAN against HSE06": {"on_each_member's_sign": {"agree": 3, "disagree": 0}, "on_each_pair's_order": {"agree": 3, "disagree": 0}, "mean_difference": -0.833, "mean_absolute_difference_as_percent_of_the_mean_size": 2.3, "mean_absolute_difference_in_changes_between_members_as_percent_of_their_mean_size": 0.4}, "r²SCAN against HSE06": {"on_each_member's_sign": {"agree": 3, "disagree": 0}, "on_each_pair's_order": {"agree": 3, "disagree": 0}, "mean_difference": -0.867, "mean_absolute_difference_as_percent_of_the_mean_size": 2.3, "mean_absolute_difference_in_changes_between_members_as_percent_of_their_mean_size": 2.2}}}]}